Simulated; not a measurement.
{"step": "CH3C* → CH2C* + H*", "face": "ZrSi₂(021)", "method": "r²SCAN+rVV10 single points in two plane-wave PAW programs, our DFT code and VASP 6.6.1 (at 600 eV, mostly on its GW or hard potentials, with real-space projectors and from a rough start in RPBE), on a saddle and the minima on its two sides, as rev-vdW-DF2 made them from a learned potential's path. They share the slab of 54 atoms, the k-mesh and the smearing. Both values are without spin, so that they can be compared. rev-vdW-DF2 found no moment at the saddle, though r²SCAN may have a lower, magnetic state. The minima needn't be the lowest states of the reactants and products, and a star marks what is adsorbed. This tests the programs, and says nothing of the functional's own error.", "bonded": {"before": "C to 1 Si and 2 Zr; C to 1 Zr", "top": "C to 1 Si and 2 Zr; C to 1 Zr; H to 1 Si and 1 Zr", "after": "C to 1 Si and 2 Zr; C to 1 Zr; H to 1 Si and 1 Zr"}, "top_above_the_minimum_before_it_eV": {"our DFT code": 0.234, "VASP": 0.234, "difference": "0.000 eV, 0.0% of their mean size"}, "top_above_the_minimum_after_it_eV": {"our DFT code": 0.324, "VASP": 0.327, "difference": "0.003 eV, 0.9% of their mean size"}, "run_times": ["r²SCAN+rVV10 single point on a slab in our DFT code, with a search for lower electronic states, 3 runs (59 atoms): 51 to 113 s each on 16 vCPUs (AMD EPYC, Intel Xeon)."]}